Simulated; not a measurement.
{"subject": "Diffusion of W's own atoms along the coincidence interface of W(110) with Al-terminated α-Al2O3(0001)", "series": ["Solutes and the host's own atoms diffusing along the coincidence interface of W(110) with Al-terminated α-Al2O3(0001), in which the moving element changes", "Diffusion of the host's own atoms along interfaces of W (bcc), in which the liner or cap changes"], "method": "Plane-wave PAW r²SCAN, at a cutoff of 540 eV, with no spin–orbit coupling, zero-point energy, tunnelling or entropy. The periodic cell has 149 sites and one defect, 8.2 Å from its images. Its size is fixed, as are the atoms at its second interface, 13.8 Å away through the W and 10.3 Å on the other side. The perfect crystal's cell has 128 sites, and meshes that are about as dense. A learned potential proposed the defect's forms and the hops between them, some of several atoms at once, from 4.5 Å into the W, where heights are negative, to 1.0 Å beyond the interface. An optimiser of ours then relaxed on r²SCAN's forces the forms that might be lowest, and the forms and saddles of the lowest routes, aiming at 0.03 eV/Å, on 5 k-points and with a Gaussian smearing of 0.25 eV. Those runs had no spin. For some lesser hop it found only a path that stays under the route's top, and no saddle. Hops in which atoms pass from site to site in a ring round the cell were left out. Each relaxed hop was traced from end to end, in steps that move no atom by more than about 1 Å, so a short one may have no points but its ends and its top. No frequencies were calculated. Each energy is a single point on 31 k-points, with a search for lower electronic states, extrapolated from a smearing of 0.15 eV. There the program solves a few k-points and interpolates to the rest, and the search's trials take a coarser mesh. The other methods are such single points on r²SCAN's deciding structures, on 31 k-points, scaled to their own volume of W: PBEsol (510 eV, lengths × 0.9952) and RPBE (510 eV, lengths × 1.0091). Lengths, charges and moments are r²SCAN's. A route is a chain of hops that carries the defect on without end, at least partly along the named direction, and its migration barrier is its highest point over that defect's lowest form. An activation energy adds the cost of forming that defect, with the host's atoms taken from or given to the perfect crystal.", "known_errors": "In random cases without a gap, a second search, twice as hard and on another potential, changed the easiest direction's value by 0.03 eV on average (2% of the mean value), and by over 0.1 eV in 4 of 32, and the other direction's by 0.02 eV on average (1% of the mean value), and by over 0.1 eV in 3 of 32. In tests, mostly of metals' grain boundaries, a new search in a cell of about twice the area changed the easiest direction's value by 0.15 eV on average (8% of the mean value), and by over 0.1 eV in 7 of 12, and the other direction's by 0.13 eV on average (6% of the mean value), and by over 0.1 eV in 3 of 11. One ordered boundary or interface at 0 K isn't a real one, which is more disordered and has many routes.", "lab_check": "This sort missed its lab check, of activation energies along wires' interfaces. Differences between liners or caps were off by 0.39 eV, or 128% of their measured size. Real liners and caps are often amorphous, and ours are crystals.", "clean_interface": {"method": "r²SCAN", "surface_cells_of_wire_and_partner": [11, 4], "angle_between_their_shortest_lattice_vectors_deg": 7.1, "wire_strain_percent": 0, "partner_principal_strains_percent": [3.0, -3.4], "wire_thickness_A": 13.8, "partner_thickness_A": 10.3, "wire_atoms_in_a_full_layer": 11, "wire_atoms_added_at_the_interface": 3, "wires_outer_layers": [{"atoms": 3, "spacing_from_the_partners_first_layer_A": 0.63}, {"atoms": 11, "spacing_from_the_partners_first_layer_A": 2.63}], "pairs_across_the_interface": {"W-Al": {"shortest_A": 2.78, "within_3.4_A": {"pairs_per_nm2": 29.4, "mean_A": 3.06}}, "W-O": {"shortest_A": 2.07, "within_2.74_A": {"pairs_per_nm2": 11.5, "mean_A": 2.17}}}, "work_of_separation_J_m2": 2.32, "parted_face": "The faces keep the interface's own arrangement or number of atoms, so they aren't both perfect.", "work_of_adhesion_against_a_perfect_face_J_m2": 1.47, "work_of_parting_one_layer_within_the_wire_J_m2": 6.87, "found_by": "learned potentials' searches over translations and the number of the wire's atoms, with the lowest forms relaxed in r²SCAN. The orientation and termination were chosen, and the interface was kept sharp.", "works_between_the_materials": "They're of this form in a slab with the oxide's far face bare, since a second interface raises them."}, "doubts": ["Some of these results are doubtful; see the notes after them."], "in_the_perfect_crystal": [{"defect": "the W vacancy", "searched": {"PET-MAD": {"starts": 5, "forms": 1, "paths": 2}, "r²SCAN": {"forms": 1, "paths": 1}}, "forms": [{"form": "A", "emptiest_W_site_before_it_was_emptied": {"neighbours_A": {"W": [2.74, 2.74, 2.74, 2.74, 2.74, 2.74, 2.74, 2.74, 3.17, 3.17, 3.17, 3.17, 3.17, 3.17]}, "next_atom_beyond_those_A": 4.48, "Voronoi_volume_A3": 15.9}, "nearest_atom_to_that_site_now_A": 2.72, "over_the_lowest_form_eV": {"r²SCAN": 0.0}}], "formation_energy_eV": {"r²SCAN": 3.56, "PBEsol": 3.39, "RPBE": 3.18}, "main_hops": [{"hop": 1, "between_forms": ["A", "A"], "atoms_that_move_A": [["W", 2.7]], "W_at_the_top": {"neighbours_A": {"W": [2.67, 2.67, 2.67, 2.68, 2.68, 2.68]}, "next_atom_beyond_those_A": 3.37, "Voronoi_volume_A3": 19.6, "Bader_charge_e": 0.11}, "top_over_its_two_ends_eV": {"r²SCAN": [1.92, 1.92]}, "top_over_the_lowest_form_eV": {"r²SCAN": 1.92}}], "lowest_route_in_any_direction": {"hops_in_a_repeat": 1, "repeat_A": 2.74, "highest_hop": 1, "migration_barrier_eV": {"r²SCAN": 1.92, "PBEsol": 1.76, "RPBE": 1.69}}}, {"defect": "the W interstitial", "searched": {"PET-MAD": {"starts": 35, "forms": 3, "paths": 283}, "r²SCAN": {"forms": 3, "paths": 1, "further_tops_looked_at": 3}}, "forms": [{"form": "A", "W_atom_farthest_off_a_site": {"neighbours_A": {"W": [2.24, 2.29, 2.51, 2.64, 2.64, 2.77, 2.77]}, "next_atom_beyond_those_A": 3.02, "Voronoi_volume_A3": 14.1, "from_the_nearest_W_site_A": 1.12, "Bader_charge_e": -0.32}, "host_atoms_well_off_their_sites": 2, "over_the_lowest_form_eV": {"r²SCAN": 0.0}}, {"form": "B", "W_atom_farthest_off_a_site": {"neighbours_A": {"W": [2.23, 2.29, 2.51, 2.63, 2.64, 2.77, 2.78]}, "next_atom_beyond_those_A": 3.04, "Voronoi_volume_A3": 14.1, "from_the_nearest_W_site_A": 1.12, "Bader_charge_e": -0.31}, "host_atoms_well_off_their_sites": 2, "over_the_lowest_form_eV": {"r²SCAN": 0.0}}, {"form": "C", "W_atom_farthest_off_a_site": {"neighbours_A": {"W": [2.23, 2.29, 2.51, 2.63, 2.64, 2.76, 2.77]}, "next_atom_beyond_those_A": 3.02, "Voronoi_volume_A3": 14.1, "from_the_nearest_W_site_A": 1.12, "Bader_charge_e": -0.31}, "host_atoms_well_off_their_sites": 2, "over_the_lowest_form_eV": {"r²SCAN": 0.0}}], "formation_energy_eV": {"r²SCAN": 11.02, "PBEsol": 10.66, "RPBE": 10.24}, "main_hops": [{"hop": 1, "between_forms": ["C", "C"], "atoms_that_move_A": [["W", 1.17], ["W", 1.17], ["W", 0.89], ["W", 0.89]], "W_at_the_top": {"neighbours_A": {"W": [2.27, 2.27, 2.57, 2.57, 2.69, 2.71, 2.84, 2.84]}, "next_atom_beyond_those_A": 3.3, "Voronoi_volume_A3": 14.1, "Bader_charge_e": -0.35}, "top_over_its_two_ends_eV": {"r²SCAN": [0.07, 0.07]}, "top_over_the_lowest_form_eV": {"r²SCAN": 0.08}}], "lowest_route_in_any_direction": {"hops_in_a_repeat": 2, "repeat_A": 10.98, "highest_hop": 1, "migration_barrier_eV": {"r²SCAN": 0.08, "PBEsol": 0.04, "RPBE": 0.05}}}], "at_the_interface": [{"defect": "the W vacancy", "searched": {"PET-MAD": {"starts": 57, "forms": 29, "paths": 130}, "r²SCAN": {"forms": 10, "paths": 7, "further_tops_looked_at": 2}}, "forms": [{"form": "A", "emptiest_W_site_before_it_was_emptied": {"height_A": 0.42, "neighbours_A": {"O": [2.12, 2.15, 2.18]}, "next_atom_beyond_those_A": 2.54, "Voronoi_volume_A3": 14.0}, "nearest_atom_to_that_site_now_A": 2.09, "over_the_lowest_form_eV": {"r²SCAN": 0.0}}, {"form": "B", "emptiest_W_site_before_it_was_emptied": {"height_A": 0.52, "neighbours_A": {"O": [2.14, 2.15, 2.18]}, "next_atom_beyond_those_A": 2.52, "Voronoi_volume_A3": 13.5}, "nearest_atom_to_that_site_now_A": 2.14, "over_the_lowest_form_eV": {"r²SCAN": 0.02}}, {"form": "C", "emptiest_W_site_before_it_was_emptied": {"height_A": 0.47, "neighbours_A": {"O": [2.07, 2.14]}, "next_atom_beyond_those_A": 2.39, "Voronoi_volume_A3": 13.5}, "nearest_atom_to_that_site_now_A": 1.94, "over_the_lowest_form_eV": {"r²SCAN": 0.09}}, {"form": "D", "emptiest_W_site_before_it_was_emptied": {"height_A": 0.42, "neighbours_A": {"O": [2.12, 2.15, 2.18]}, "next_atom_beyond_those_A": 2.54, "Voronoi_volume_A3": 14.0}, "nearest_atom_to_that_site_now_A": 1.89, "host_atoms_well_off_their_sites": 1, "over_the_lowest_form_eV": {"r²SCAN": 0.23}}, {"form": "E", "emptiest_W_site_before_it_was_emptied": {"height_A": 0.47, "neighbours_A": {"O": [2.07, 2.14]}, "next_atom_beyond_those_A": 2.39, "Voronoi_volume_A3": 13.5}, "nearest_atom_to_that_site_now_A": 1.95, "host_atoms_well_off_their_sites": 1, "over_the_lowest_form_eV": {"r²SCAN": 0.57}}, {"form": "F", "emptiest_W_site_before_it_was_emptied": {"height_A": -1.55, "neighbours_A": {"W": [2.64, 2.71, 2.73, 2.73, 2.73, 2.75, 2.77]}, "next_atom_beyond_those_A": 3.1, "Voronoi_volume_A3": 17.9}, "nearest_atom_to_that_site_now_A": 2.36, "over_the_lowest_form_eV": {"r²SCAN": 1.25}}, {"form": "G", "emptiest_W_site_before_it_was_emptied": {"height_A": -1.56, "neighbours_A": {"W": [2.68, 2.71, 2.72, 2.73, 2.75, 2.77]}, "next_atom_beyond_those_A": 3.1, "Voronoi_volume_A3": 18.6}, "nearest_atom_to_that_site_now_A": 2.66, "over_the_lowest_form_eV": {"r²SCAN": 1.33}}, {"form": "H", "emptiest_W_site_before_it_was_emptied": {"height_A": -1.53, "neighbours_A": {"W": [2.67, 2.69, 2.69, 2.73, 2.75, 2.81]}, "next_atom_beyond_those_A": 3.09, "Voronoi_volume_A3": 18.6}, "nearest_atom_to_that_site_now_A": 2.61, "over_the_lowest_form_eV": {"r²SCAN": 1.52}}, {"form": "I", "emptiest_W_site_before_it_was_emptied": {"height_A": -1.54, "neighbours_A": {"W": [2.54, 2.69, 2.7, 2.73, 2.75, 2.78, 2.82, 3.1, 3.11, 3.2, 3.22], "Al": [2.96]}, "next_atom_beyond_those_A": 3.59, "Voronoi_volume_A3": 16.5}, "nearest_atom_to_that_site_now_A": 2.22, "over_the_lowest_form_eV": {"r²SCAN": 1.58}}], "main_hops": [{"hop": 1, "between_forms": ["C", "B"], "atoms_that_move_A": [["W", 2.35]], "W_at_the_top": {"height_A": 0.31, "neighbours_A": {"O": [1.85]}, "next_atom_beyond_those_A": 2.43, "Voronoi_volume_A3": 16.3}, "top_over_its_two_ends_eV": {"r²SCAN": [2.19, 2.26]}, "top_over_the_lowest_form_eV": {"r²SCAN": 2.28}}, {"hop": 2, "between_forms": ["I", "H"], "atoms_that_move_A": [["W", 2.4]], "W_at_the_top": {"height_A": -1.31, "neighbours_A": {"W": [2.63, 2.68, 2.71, 2.75, 2.85], "Al": [2.76]}, "next_atom_beyond_those_A": 3.24, "Voronoi_volume_A3": 21.2}, "top_over_its_two_ends_eV": {"r²SCAN": [0.92, 0.99]}, "top_over_the_lowest_form_eV": {"r²SCAN": 2.51}}, {"hop": 3, "between_forms": ["A", "F"], "atoms_that_move_A": [["W", 2.55], ["W", 2.44]], "W_at_the_top": {"height_A": -1.32, "neighbours_A": {"W": [2.58, 2.59, 2.69, 2.79, 2.91, 3.05, 3.12], "Al": [2.85]}, "next_atom_beyond_those_A": 3.42, "Voronoi_volume_A3": 19.9}, "top_over_its_two_ends_eV": {"r²SCAN": [2.52, 1.27]}, "top_over_the_lowest_form_eV": {"r²SCAN": 2.52}}, {"hop": 4, "between_forms": ["B", "H"], "atoms_that_move_A": [["W", 3.04]], "W_at_the_top": {"height_A": 0.29, "neighbours_A": {"O": [2.04, 2.16]}, "next_atom_beyond_those_A": 2.46, "Voronoi_volume_A3": 17.8, "moment_muB": 0.44}, "top_over_its_two_ends_eV": {"r²SCAN": [2.73, 1.24]}, "top_over_the_lowest_form_eV": {"r²SCAN": 2.76}}], "lowest_route_along_[-111]": {"hops_in_a_repeat": 7, "repeat_A": {"[-111]": 5.49, "[1-12]": 7.76}, "highest_hop": 4, "migration_barrier_eV": {"r²SCAN": 2.76, "PBEsol": 2.67, "RPBE": 2.7}}, "lowest_route_along_[1-12]": {"hops_in_a_repeat": 7, "repeat_A": {"[-111]": 5.49, "[1-12]": 7.76}, "highest_hop": 4, "migration_barrier_eV": {"r²SCAN": 2.76, "PBEsol": 2.67, "RPBE": 2.7}}}, {"defect": "the W interstitial", "searched": {"PET-MAD": {"starts": 284, "forms": 33, "paths": 649}, "r²SCAN": {"forms": 12, "paths": 10, "further_tops_looked_at": 5}}, "forms": [{"form": "A", "W_atom_farthest_off_a_site": {"height_A": 0.41, "neighbours_A": {"O": [2.04, 2.08]}, "next_atom_beyond_those_A": 2.56, "Voronoi_volume_A3": 12.8, "from_the_nearest_W_site_A": 2.47}, "host_atoms_well_off_their_sites": 1, "over_the_lowest_form_eV": {"r²SCAN": 0.0}}, {"form": "B", "W_atom_farthest_off_a_site": {"height_A": 0.41, "neighbours_A": {"O": [2.07, 2.11]}, "next_atom_beyond_those_A": 2.32, "Voronoi_volume_A3": 12.5, "from_the_nearest_W_site_A": 2.38}, "host_atoms_well_off_their_sites": 3, "over_the_lowest_form_eV": {"r²SCAN": 0.21}}, {"form": "C", "W_atom_farthest_off_a_site": {"height_A": 0.32, "neighbours_A": {"O": [2.18, 2.2, 2.22]}, "next_atom_beyond_those_A": 2.46, "Voronoi_volume_A3": 12.9, "from_the_nearest_W_site_A": 2.23}, "host_atoms_well_off_their_sites": 1, "over_the_lowest_form_eV": {"r²SCAN": 0.3}}, {"form": "D", "W_atom_farthest_off_a_site": {"height_A": 0.38, "neighbours_A": {"O": [2.08, 2.17, 2.28], "W": [2.47, 2.64]}, "next_atom_beyond_those_A": 2.69, "Voronoi_volume_A3": 13.2, "from_the_nearest_W_site_A": 2.23}, "host_atoms_well_off_their_sites": 2, "over_the_lowest_form_eV": {"r²SCAN": 0.63}}, {"form": "E", "W_atom_farthest_off_a_site": {"height_A": 0.43, "neighbours_A": {"O": [2.08, 2.11]}, "next_atom_beyond_those_A": 2.41, "Voronoi_volume_A3": 13.4, "from_the_nearest_W_site_A": 2.23}, "host_atoms_well_off_their_sites": 1, "over_the_lowest_form_eV": {"r²SCAN": 0.7}}, {"form": "F", "W_atom_farthest_off_a_site": {"height_A": 0.41, "neighbours_A": {"O": [2.05, 2.11]}, "next_atom_beyond_those_A": 2.41, "Voronoi_volume_A3": 13.8, "from_the_nearest_W_site_A": 2.16}, "host_atoms_well_off_their_sites": 2, "over_the_lowest_form_eV": {"r²SCAN": 0.72}}, {"form": "G", "W_atom_farthest_off_a_site": {"height_A": 0.35, "neighbours_A": {"O": [1.99, 2.3], "W": [2.42, 2.6, 2.67], "Al": [2.55]}, "next_atom_beyond_those_A": 2.72, "Voronoi_volume_A3": 13.5, "from_the_nearest_W_site_A": 2.23}, "host_atoms_well_off_their_sites": 1, "over_the_lowest_form_eV": {"r²SCAN": 0.92}}, {"form": "H", "W_atom_farthest_off_a_site": {"height_A": 0.22, "neighbours_A": {"O": [2.03]}, "next_atom_beyond_those_A": 2.51, "Voronoi_volume_A3": 13.7, "from_the_nearest_W_site_A": 2.34}, "host_atoms_well_off_their_sites": 1, "over_the_lowest_form_eV": {"r²SCAN": 1.51}}, {"form": "I", "W_atom_farthest_off_a_site": {"height_A": 0.34, "neighbours_A": {"O": [2.09, 2.14]}, "next_atom_beyond_those_A": 2.48, "Voronoi_volume_A3": 14.2, "from_the_nearest_W_site_A": 2.22}, "host_atoms_well_off_their_sites": 4, "over_the_lowest_form_eV": {"r²SCAN": 1.51}}, {"form": "J", "W_atom_farthest_off_a_site": {"height_A": 0.51, "neighbours_A": {"O": [1.99, 2.16, 2.29], "W": [2.47, 2.51]}, "next_atom_beyond_those_A": 2.71, "Voronoi_volume_A3": 13.6, "from_the_nearest_W_site_A": 1.39}, "host_atoms_well_off_their_sites": 2, "over_the_lowest_form_eV": {"r²SCAN": 1.71}}], "main_hops": [{"hop": 1, "between_forms": ["E", "H"], "atoms_that_move_A": [["W", 4.2]], "W_at_the_top": {"height_A": 0.24, "neighbours_A": {"O": [2.04], "W": [2.43, 2.6, 2.62], "Al": [2.79]}, "next_atom_beyond_those_A": 2.81, "Voronoi_volume_A3": 14.9}, "top_over_its_two_ends_eV": {"r²SCAN": [1.44, 0.63]}, "top_over_the_lowest_form_eV": {"r²SCAN": 2.14}}, {"hop": 2, "between_forms": ["I", "C"], "atoms_that_move_A": [["W", 2.22], ["Al", 1.04], ["Al", 1.03], ["W", 1.01]], "W_at_the_top": {"height_A": 0.45, "neighbours_A": {"O": [2.11, 2.12]}, "next_atom_beyond_those_A": 2.48, "Voronoi_volume_A3": 14.8}, "top_over_its_two_ends_eV": {"r²SCAN": [0.71, 1.93]}, "top_over_the_lowest_form_eV": {"r²SCAN": 2.22}}, {"hop": 3, "between_forms": ["I", "F"], "atoms_that_move_A": [["W", 1.99], ["Al", 0.83]], "W_at_the_top": {"height_A": 0.42, "neighbours_A": {"O": [2.02, 2.07]}, "next_atom_beyond_those_A": 2.48, "Voronoi_volume_A3": 14.0}, "top_over_its_two_ends_eV": {"r²SCAN": [0.81, 1.6]}, "top_over_the_lowest_form_eV": {"r²SCAN": 2.33}}, {"hop": 4, "between_forms": ["A", "J"], "atoms_that_move_A": [["W", 1.98], ["W", 1.5]], "W_at_the_top": {"height_A": 0.33, "neighbours_A": {"O": [1.9]}, "next_atom_beyond_those_A": 2.49, "Voronoi_volume_A3": 14.9}, "top_over_its_two_ends_eV": {"r²SCAN": [2.33, 0.62]}, "top_over_the_lowest_form_eV": {"r²SCAN": 2.33}}], "lowest_route_along_[-111]": {"hops_in_a_repeat": 8, "repeat_A": {"[-111]": 11.89, "[1-12]": 2.59}, "highest_hop": 4, "migration_barrier_eV": {"r²SCAN": 2.33, "PBEsol": 2.46, "RPBE": 2.18}}, "lowest_route_along_[1-12]": {"hops_in_a_repeat": 8, "repeat_A": {"[-111]": 11.89, "[1-12]": 2.59}, "highest_hop": 4, "migration_barrier_eV": {"r²SCAN": 2.33, "PBEsol": 2.46, "RPBE": 2.18}}}], "result": {"in the perfect crystal": {"carried_in_r²SCAN_by": "the W vacancy", "activation_energy_eV": {"r²SCAN": 5.48, "PBEsol": 5.15, "RPBE": 4.88}}, "along [-111]": {"carried_in_r²SCAN_by": "the W interstitial", "activation_energy_eV": {"r²SCAN": 2.71, "PBEsol": 2.71, "RPBE": 2.64}}, "along [1-12]": {"carried_in_r²SCAN_by": "the W interstitial", "activation_energy_eV": {"r²SCAN": 2.71, "PBEsol": 2.71, "RPBE": 2.64}}, "easiest_direction_less_the_perfect_crystal_eV": {"r²SCAN": -2.77, "PBEsol": -2.44, "RPBE": -2.24}, "agreement": "The methods agree on the sign. In r²SCAN, PBEsol and RPBE the activation energy is lower along the interface. They span 0.53 eV, or 19% of the largest.", "log10_rates": {"about": "The common logarithm of (kT/h) exp(−E/kT), per second, with that activation energy as E. The prefactor is assumed, and entropies and correlation are left out, so it may be off by a few powers of ten.", "at_100_C": {"easiest direction": {"r²SCAN": -23.7, "PBEsol": -23.7, "RPBE": -22.8, "spread": 0.9}, "perfect crystal": {"r²SCAN": -61.1, "PBEsol": -56.7, "RPBE": -53.0, "spread": 8.1}}, "at_400_C": {"easiest direction": {"r²SCAN": -7.1, "PBEsol": -7.1, "RPBE": -6.6, "spread": 0.5}, "perfect crystal": {"r²SCAN": -27.9, "PBEsol": -25.4, "RPBE": -23.4, "spread": 4.5}}}}, "structures": {"of": "the W interstitial, at the interface, relaxed in r²SCAN", "cell_A": [[6.4035, 5.1748, 0.0], [-5.4887, 7.7622, 0.0], [0.2051, -0.9041, 24.1011]], "interface_at_z_A": 12.05, "symbols": "O O O O O O O O O O O O Al Al Al Al W W W W W W W W W W W Al Al Al Al O O O O O O O O O O O O Al Al Al Al Al Al Al Al O O O O O O O O O O O O Al Al Al Al Al Al Al Al O O O O O O O O O O O O Al Al Al Al Al Al Al Al W W W W W W W W W W W W W W W W W W W W W W W W W W W W W W W W W W W W W W W W W W W W W W W W W W W W W W W W W W W", "lowest_form_A": [[-1.98, 5.51, 20.47], [2.52, 9.03, 21.2], [-1.73, 2.6, 20.45], [0.56, 1.5, 20.58], [4.94, 4.8, 20.53], [-4.39, 6.59, 20.62], [2.45, 6.02, 20.38], [0.39, 4.18, 20.51], [2.88, 3.25, 20.48], [-0.2, 9.91, 20.44], [-2.32, 8.16, 20.54], [0.26, 7.18, 20.45], [1.27, 10.32, 21.21], [4.05, 6.23, 21.03], [-0.36, 5.66, 21.06], [2.21, 1.76, 21.07], [-2.49, 9.01, 23.59], [2.12, 3.85, 23.47], [1.19, 6.46, 23.5], [0.18, 9.04, 23.55], [4.83, 3.93, 23.43], [3.91, 6.48, 23.66], [2.97, 8.97, 23.18], [-4.3, 6.5, 23.49], [0.26, 1.32, 23.41], [-0.69, 3.87, 23.48], [-1.59, 6.43, 23.54], [-2.23, 7.24, 12.65], [2.27, 4.93, 12.9], [-2.72, 3.81, 13.26], [0.13, -0.19, 13.17], [-3.64, 7.85, 13.88], [-1.7, 9.81, 14.08], [1.31, 2.76, 14.03], [-1.01, 3.82, 13.99], [1.08, 5.86, 13.94], [-1.45, 6.63, 14.06], [0.76, 8.62, 14.12], [-3.51, 5.15, 14.09], [0.4, 11.29, 14.03], [3.54, 4.7, 14.09], [-0.7, 1.23, 14.04], [3.03, 7.46, 14.03], [2.31, 1.57, 15.09], [-0.43, 5.43, 14.88], [1.41, 10.09, 15.05], [4.08, 6.19, 14.93], [-0.17, 2.7, 15.37], [-2.86, 6.53, 15.29], [4.36, 3.47, 15.29], [1.66, 7.32, 15.38], [0.39, 4.29, 16.1], [-1.76, 2.38, 16.2], [0.85, 1.42, 16.24], [-2.37, 8.15, 16.18], [-4.45, 6.3, 16.22], [-1.89, 5.27, 16.23], [4.95, 5.0, 16.19], [2.82, 3.01, 16.22], [-0.07, 9.92, 16.23], [2.19, 8.88, 16.26], [0.09, 6.9, 16.18], [2.66, 6.01, 16.22], [-2.61, 3.76, 17.12], [0.13, -0.1, 17.1], [1.96, 4.43, 17.02], [-0.77, 8.33, 17.03], [2.21, 1.68, 17.64], [-0.59, 5.56, 17.54], [1.29, 10.09, 17.62], [4.04, 6.18, 17.56], [-0.75, 1.14, 18.39], [1.32, 3.06, 18.37], [-1.24, 4.02, 18.36], [-3.54, 5.01, 18.53], [-1.39, 6.99, 18.35], [-3.96, 7.91, 18.42], [-1.64, 9.56, 18.37], [0.45, 11.51, 18.39], [3.34, 4.63, 18.32], [1.04, 5.6, 18.3], [3.14, 7.61, 18.37], [0.64, 8.52, 18.35], [-0.24, 2.76, 19.39], [-2.91, 6.71, 19.45], [4.38, 3.4, 19.38], [1.58, 7.12, 19.17], [-2.62, 3.97, 19.77], [0.07, -0.0, 19.69], [1.91, 4.47, 19.61], [-0.78, 8.41, 19.64], [-3.65, 8.66, 1.58], [0.94, 3.48, 1.54], [0.03, 6.07, 1.54], [-0.88, 8.65, 1.58], [3.69, 3.49, 1.57], [2.76, 6.05, 1.59], [1.85, 8.66, 1.57], [0.96, 11.23, 1.52], [5.52, 6.07, 1.55], [-1.81, 3.52, 1.58], [-2.72, 6.07, 1.55], [-0.0, 9.95, 3.8], [4.59, 4.78, 3.79], [3.66, 7.37, 3.8], [2.74, 9.95, 3.79], [-4.57, 7.36, 3.8], [0.0, 2.19, 3.79], [-0.91, 4.79, 3.79], [-1.83, 7.36, 3.8], [2.75, 2.19, 3.8], [1.83, 4.78, 3.8], [0.92, 7.37, 3.8], [-0.93, 8.67, 6.03], [3.65, 3.49, 6.03], [2.72, 6.08, 6.02], [1.81, 8.67, 6.02], [0.9, 11.25, 6.03], [5.46, 6.07, 6.02], [-1.84, 3.49, 6.02], [-2.76, 6.08, 6.02], [-3.68, 8.66, 6.03], [0.9, 3.48, 6.02], [-0.02, 6.07, 6.02], [-1.88, 7.36, 8.25], [2.71, 2.19, 8.26], [1.8, 4.8, 8.24], [0.86, 7.38, 8.26], [-0.05, 9.96, 8.29], [4.54, 4.78, 8.25], [3.63, 7.37, 8.25], [2.7, 9.96, 8.24], [-4.63, 7.36, 8.24], [-0.04, 2.19, 8.25], [-0.95, 4.78, 8.22], [-2.85, 6.0, 10.42], [-2.92, 10.0, 12.46], [0.89, 3.56, 10.4], [-0.1, 6.08, 10.48], [-1.01, 8.59, 10.49], [3.59, 3.56, 10.53], [2.67, 6.14, 10.46], [1.82, 8.7, 10.5], [0.81, 11.23, 10.53], [5.43, 6.1, 10.51], [-1.86, 3.51, 10.51], [0.96, 7.41, 12.49], [-0.2, 9.76, 12.59], [-0.18, 2.56, 12.46], [1.73, 0.86, 10.48]], "top_of_the_easiest_route_A": [[-1.98, 5.51, 20.47], [2.52, 9.03, 21.2], [-1.73, 2.6, 20.45], [0.56, 1.5, 20.58], [4.94, 4.8, 20.53], [-4.39, 6.59, 20.62], [2.45, 6.02, 20.38], [0.39, 4.18, 20.51], [2.88, 3.25, 20.48], [-0.2, 9.91, 20.44], [-2.32, 8.16, 20.54], [0.26, 7.18, 20.45], [1.27, 10.32, 21.21], [4.05, 6.23, 21.03], [-0.36, 5.66, 21.06], [2.21, 1.76, 21.07], [-2.49, 9.01, 23.59], [2.12, 3.85, 23.47], [1.19, 6.46, 23.5], [0.18, 9.04, 23.55], [4.83, 3.93, 23.43], [3.91, 6.48, 23.66], [2.97, 8.97, 23.18], [-4.3, 6.5, 23.49], [0.26, 1.32, 23.41], [-0.69, 3.87, 23.48], [-1.59, 6.43, 23.54], [-2.32, 7.42, 12.73], [1.88, 4.4, 13.2], [-2.73, 3.65, 13.18], [0.05, -0.19, 13.19], [-3.78, 7.81, 13.96], [-1.79, 9.69, 14.22], [1.18, 2.88, 14.07], [-1.14, 3.82, 14.05], [0.94, 5.78, 13.94], [-1.66, 6.56, 14.09], [0.71, 8.47, 14.18], [-3.76, 4.97, 13.88], [0.35, 11.26, 14.08], [3.44, 4.55, 14.05], [-0.8, 1.21, 14.01], [2.97, 7.34, 13.99], [2.15, 1.59, 15.01], [-0.57, 5.43, 14.91], [1.3, 10.01, 15.15], [3.99, 6.08, 14.88], [-0.28, 2.71, 15.4], [-2.94, 6.63, 15.39], [4.28, 3.38, 15.33], [1.58, 7.28, 15.38], [0.28, 4.3, 16.16], [-1.85, 2.34, 16.2], [0.75, 1.42, 16.22], [-2.47, 8.2, 16.22], [-4.51, 6.26, 16.23], [-2.01, 5.27, 16.23], [4.88, 4.96, 16.16], [2.72, 3.0, 16.24], [-0.14, 9.89, 16.29], [2.14, 8.85, 16.27], [-0.01, 6.88, 16.19], [2.58, 5.96, 16.18], [-2.67, 3.74, 17.14], [0.07, -0.1, 17.09], [1.88, 4.42, 17.04], [-0.84, 8.31, 17.06], [2.18, 1.67, 17.61], [-0.63, 5.54, 17.54], [1.25, 10.07, 17.69], [4.0, 6.17, 17.54], [-0.8, 1.12, 18.38], [1.28, 3.05, 18.38], [-1.28, 4.0, 18.36], [-3.58, 4.99, 18.56], [-1.43, 6.98, 18.35], [-4.0, 7.9, 18.41], [-1.67, 9.55, 18.38], [0.42, 11.51, 18.39], [3.31, 4.62, 18.32], [1.01, 5.6, 18.3], [3.11, 7.59, 18.37], [0.6, 8.49, 18.36], [-0.25, 2.75, 19.39], [-2.92, 6.71, 19.46], [4.36, 3.4, 19.38], [1.56, 7.1, 19.18], [-2.62, 3.97, 19.79], [0.07, -0.0, 19.69], [1.91, 4.46, 19.62], [-0.79, 8.41, 19.66], [-3.61, 8.67, 1.58], [0.98, 3.49, 1.53], [0.07, 6.08, 1.54], [-0.84, 8.66, 1.58], [3.73, 3.51, 1.56], [2.8, 6.06, 1.58], [1.89, 8.68, 1.56], [1.0, 11.24, 1.52], [5.56, 6.08, 1.54], [-1.77, 3.53, 1.57], [-2.69, 6.08, 1.55], [0.08, 9.97, 3.79], [4.66, 4.8, 3.78], [3.74, 7.38, 3.79], [2.82, 9.97, 3.78], [-4.5, 7.38, 3.79], [0.08, 2.22, 3.78], [-0.84, 4.8, 3.79], [-1.75, 7.38, 3.79], [2.82, 2.21, 3.79], [1.9, 4.8, 3.79], [0.99, 7.39, 3.79], [-0.82, 8.69, 6.02], [3.75, 3.52, 6.01], [2.83, 6.11, 6.0], [1.92, 8.7, 6.0], [1.01, 11.28, 6.01], [5.58, 6.11, 6.0], [-1.73, 3.52, 6.02], [-2.65, 6.11, 6.01], [-3.57, 8.69, 6.02], [1.02, 3.51, 6.01], [0.09, 6.1, 6.0], [-1.73, 7.38, 8.24], [2.85, 2.22, 8.26], [1.93, 4.84, 8.22], [1.01, 7.39, 8.23], [0.1, 9.99, 8.23], [4.69, 4.85, 8.18], [3.78, 7.4, 8.22], [2.85, 10.01, 8.22], [-4.47, 7.43, 8.24], [0.11, 2.24, 8.26], [-0.8, 4.81, 8.21], [-2.71, 6.08, 10.43], [-1.54, 10.09, 12.38], [1.11, 3.57, 10.49], [0.06, 6.06, 10.46], [-0.76, 8.62, 10.52], [3.8, 3.71, 10.32], [2.84, 6.2, 10.51], [2.0, 8.7, 10.38], [1.0, 11.37, 10.46], [5.64, 6.16, 10.48], [-1.67, 3.55, 10.48], [1.16, 7.27, 12.47], [1.08, 9.85, 12.54], [-0.24, 2.61, 12.46], [1.99, 1.0, 10.54]]}, "notes_on_the_results": {"doubts": ["For the W interstitial, at the interface: the host can rebuild around it into a structure that is 0.42 eV lower in r²SCAN, at the relaxations' settings. That was set aside, so its forms here are only metastable, and a route through rebuilt ones might have a lower top."]}, "run_times": ["search for forms and paths on the learned potential PET-MAD, 3 runs (129 to 150 atoms): 23 to 6,998 s each on 16 vCPUs (AMD EPYC).", "r²SCAN relaxations of forms, paths and saddles in the DFT code, 49 runs (127 to 150 atoms): 548 to 10,249 s each on 8 vCPUs (AMD EPYC, AMD EPYC 9755, Intel Xeon, Intel Xeon 6975P-C).", "search for forms and paths on the learned potential PET-MAD, 18 runs (127 to 150 atoms): 3 to 5,157 s each on 8 vCPUs (AMD EPYC, Intel Xeon).", "r²SCAN single point, with a search for lower electronic states, in the DFT code, 33 runs (127 to 150 atoms): 35 to 58 s each on one H100.", "PBEsol stresses of the perfect crystal, for its lattice, in the DFT code (1 atoms): 4 s on 16 vCPUs (AMD EPYC).", "PBEsol single point, with a search for lower electronic states, in the DFT code, 12 runs (127 to 150 atoms): 15 to 38 s each on one H100.", "RPBE stresses of the perfect crystal, for its lattice, in the DFT code (1 atoms): 5 s on 16 vCPUs (AMD EPYC).", "RPBE single point, with a search for lower electronic states, in the DFT code, 12 runs (127 to 150 atoms): 15 to 28 s each on one H100.", "r²SCAN single point, with a search for lower electronic states, in the DFT code, 2 runs (128 to 149 atoms): 533 to 3,854 s each on 16 vCPUs (AMD EPYC, Intel Xeon).", "r²SCAN relaxations of forms, paths and saddles in the DFT code (129 atoms): 37 s on one H100.", "PBEsol single point, with a search for lower electronic states, in the DFT code (128 atoms): 125 s on 16 vCPUs (AMD EPYC).", "RPBE single point, with a search for lower electronic states, in the DFT code (128 atoms): 130 s on 16 vCPUs (AMD EPYC)."]}